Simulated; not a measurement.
{"film": "amorphous In–Ga–Zn oxide (In:Ga:Zn = 3:2:1)", "defect": "one H in an oxygen vacancy", "series": "Single H atoms in oxygen vacancies in amorphous In–Ga–Zn oxide (In:Ga:Zn = 3:2:1), from site to site", "method": "Plane-wave PAW DFT in our DFT code, at the one k-point (¼, ¼, ¼) and at the film's own fixed lattice. r²SCAN found the structures, with the middle of a smooth cutoff at 330 eV in the searches and then at 540 eV. HSE06, DD-PBE0 and HISS are single points at those structures, at 510 eV. DD-PBE0 has 1/ε∞ = 0.267 of exact exchange, by the film's calculated ε∞, and HISS is a double range-separated hybrid. An even number of electrons was relaxed without spin, and then tested for a lower magnetic state in r²SCAN, but in the hybrids only at saddles with a narrow gap. \"HSE06, relaxed\" is no single point, but has each structure converged again in HSE06. At each charge DFT relaxed starting structures about the site, and for a full shell that stayed there a learned potential proposed more. The lowest form at the site was taken, which needn't be the lowest in the cell. Where hops were searched, it then settled, step by step, into any lower minimum that it reaches with its electrons kept, either over less than 0.2 eV or, if that minimum is no hop away, by a way no higher than its lowest hop. Values are for the settled form unless they say otherwise. Only forms with the H on metal were searched, and a hydroxyl beside trapped electrons may lie lower. Further electrons count as the defect's if a metal within 4.2 Å of the H has a good share of them, so their trap may be a new bond beside it. Some starts at −1 moved metals or an O by 1 to 3 Å to make room for one, and how fast such a form arises is unknown. The learned potential followed up only the first round of those starts, and only where that gave a new or lower form. A hop moves an O or H by over 1.5 Å to another site, or changes what an H is bonded to. It keeps any trapped electrons at every minimum and saddle on its way, and in r²SCAN has a barrier back of at least 0.15 eV. Its barrier is r²SCAN's highest saddle over the start, with no zero-point energy or correction for images. Where it has several, those within 0.1 eV of that one were tested too, and some lower ones, as where its prefactor is large. Its rate adds the waiting time over any of them that lengthens the wait by a quarter or more in some method. An untested one may still be the slowest. A rate is along that one way, and counts no time in any minimum but the start. A hop's end may fall further. A single hop may be undone, so these aren't the activation energies of diffusion. Climbing-image nudged elastic bands (NEBs) ran towards the likeliest neighbouring minima. A saddle was sought at each hump, and any that converged was relaxed down both sides, until saddles, or NEBs with no hump, joined the two ends, or a few rounds had run. The lowest hops found are given, with each sort of end in turn. Rates are from harmonic transition-state theory with quantum modes and no thermal expansion, times Skodje and Truhlar's tunnelling factor for a parabolic barrier. A prefactor is one saddle's rate divided by exp(−barrier/kT), so it includes the zero-point energy, which the barrier leaves out. Every method's rate has r²SCAN's prefactor, in which any other mode within 15 cm⁻¹ of zero counts as 15. The modes are the whole cell's, at the lower cutoff. Structures and charges are r²SCAN's. In, Ga and Zn count as bonded to O within 2.65, 2.35 and 2.5 Å, and to H within 2.45, 2.2 and 2.25. A bond to O is broken or made if it passes that by 0.15 Å on both sides. Coordinates are in Å from the O, the vacant site, the H or the middle of two H.", "film's_making": "The film is modelled by 8 cubic, periodic and stoichiometric cells of 174 atoms, with no surface and no hydrogen of their own. A learned potential cooled each from a melt, at 10 K/ps from 1,900 to 700 K, at no pressure. r²SCAN relaxed the cells to zero pressure, though a cube keeps a shear stress of about 1 GPa, and aged them: it put a vacancy (neutral, and +2) or a proton at each O, or a hydride beside each metal atom, relaxed, undid that and relaxed again, and kept any form that was over 0.04 eV lower with no O–O or metal–metal bond. A wider search can still find lower ones. A sputtered or ALD film isn't made so, and its structure may differ.", "known_errors": "At 34 sites r²SCAN's search was repeated with twice the effort and another seed. Of their 50 lowest barriers, 37 stayed within 0.05 eV. The rest moved by a median of 24%, and three several-fold, mostly as the defect began in another form. At the full cutoff and with opposite finite differences, 12 hops' r²SCAN prefactors moved by 0.08 of a decade (root mean square; 20%), but the harmonic approximation itself wasn't tested. Converged again in cells eight times as large, in r²SCAN at the lower cutoff, 61 barriers moved by 0.10 eV (root mean square; 12% of their mean), and most where the defect rearranges the film widely. Nine more had saddles whose filled level lay over r²SCAN's conduction edge or within 0.3 eV of it, and at least four of those ionised. Even with their electrons kept at the defect, the nine fell by 25% on average (17% in HSE06 at those structures), and two by over 75%. At the same structures, 31 r²SCAN barriers differed in VASP by 0.05 eV (root mean square; 6%). Against the RPA at the same structures, 36 barriers of defects with H were on average 12% lower in r²SCAN, and 7 to 8% in HSE06 and DD-PBE0, while HISS's scattered by 12%. For 24 of bare vacancies, the root mean square difference was 5% in HSE06 and DD-PBE0, 10% in r²SCAN and 14% in HISS.", "lab_check": "We found no measured barrier or rate that is known to be this defect's, so these values are unchecked. Models of films' anneals and transistors' drift that were built on like calculations have missed their tests against measurements.", "cell": {"atoms": "In36 Ga24 Zn12 O102", "side_Å": 13.08, "film's_density_g/cm³": 6.15}, "site": "cell 2, site 113 (In2Ga2), an O that was chosen at random, apart from its cell's others", "charges": [{"charge": "+1", "start": {"vacant_O_site_in_the_perfect_film": {"its_metals_(and_how_many_O_each_has)": "Ga at 2.04 Å (5 O), In at 2.09 Å (6 O), Ga at 2.17 Å (6 O), In at 2.20 Å (6 O)", "Bader_charge_e": -1.32, "electron's_potential_energy_over_the_mean_at_O_eV": 0.03}, "hydrogen_is": "H on metal", "hydrogen": [{"nearest_O_Å": 2.546, "its_metals": "In at 1.80 Å (5 O), In at 2.36 Å (6 O)", "Bader_charge_e": -0.46}]}, "search": "36 relaxations at neighbouring places, 23 NEBs and 34 saddles", "hops": [{"hop": "from H on metal to a hydroxyl", "saddles_on_the_way": 2, "H_moves_Å": [2.85], "film's_change": {"furthest_move": "Ga by 1.22 Å", "move_over_0.5_Å": "1 Ga, 1 Zn and 3 O", "bonds_broken": "2 In–O, 1 Ga–O and 2 Zn–O", "bonds_made": "4 In–O, 1 Ga–O and 2 Zn–O"}, "saddle": {"its_unstable_mode_moves_most": "H", "hydrogen": [{"nearest_O_Å": 1.431, "next_O_Å": 2.6, "between_those_O_Å": 3.09, "nearest_O's_metals": "Zn at 2.07 Å (4 O), In at 2.10 Å (6 O), In at 2.14 Å (6 O)", "its_metals": "In at 1.89 Å (4 O), In at 2.44 Å (6 O)", "Bader_charge_e": 0.03}], "atoms_within_3.5_Å_of_the_moving_H_xyz": "H 0.00 0.00 0.00; O 0.34 -0.03 1.39; In -1.10 -0.18 -1.53; In 1.66 -1.58 0.83; O -2.52 -0.52 0.34; Ga 1.35 2.37 -0.26; O 2.50 1.00 -0.55; In -1.55 -0.62 2.20; O -0.17 2.73 -1.25; O 1.17 2.54 1.57; O 0.72 -3.14 -0.45; O -0.40 -2.52 2.06; Zn 1.43 1.03 2.80; Ga 2.73 -0.16 -2.07; O -1.92 2.70 1.09", "imaginary_wavenumber_cm⁻¹": 1079}, "end": {"hydrogen_is": "a hydroxyl", "hydrogen": [{"nearest_O_Å": 0.983, "next_O_Å": 1.7, "between_those_O_Å": 2.51, "nearest_O's_metals": "Zn at 2.14 Å (4 O), In at 2.14 Å (6 O), In at 2.18 Å (6 O)", "Bader_charge_e": 0.6}], "trapped_electrons": {"of_the_highest_filled_level": "In with 4 O has 31% (and gains 0.88 e), In with 6 O has 6% (and gains 0.12 e)", "closest_of_those_metals": "In–In at 3.55 Å, against 3.96 in the perfect film"}}, "end_over_the_start_eV": {"r²SCAN": 0.31, "HSE06": 0.24, "DD-PBE0": 0.26, "HISS": 0.36, "HSE06, relaxed": 0.25}, "barrier_eV": {"r²SCAN": 1.19, "HSE06": 1.21, "DD-PBE0": 1.23, "HISS": 1.36, "HSE06, relaxed": 1.23}, "barrier's_range_across_methods": {"eV": 0.17, "percent_of_their_mean": 13}, "zero-point_change_eV": -0.04, "rates": {"100 °C": {"prefactor_THz": 30.0, "log10_of_the_rate_per_second": {"r²SCAN": -2.6, "HSE06": -2.9, "DD-PBE0": -3.1, "HISS": -4.8, "HSE06, relaxed": -3.1}, "range_in_decades": 2.3, "H's_rate_over_D's": 2.8}, "250 °C": {"prefactor_THz": 15.0, "log10_of_the_rate_per_second": {"r²SCAN": 1.7, "HSE06": 1.5, "DD-PBE0": 1.4, "HISS": 0.1, "HSE06, relaxed": 1.3}, "range_in_decades": 1.6, "H's_rate_over_D's": 2.0}, "400 °C": {"prefactor_THz": 11.0, "log10_of_the_rate_per_second": {"r²SCAN": 4.2, "HSE06": 4.0, "DD-PBE0": 3.9, "HISS": 2.9, "HSE06, relaxed": 3.9}, "range_in_decades": 1.3, "H's_rate_over_D's": 1.7}}}, {"hop": "from H on metal to a hydroxyl", "saddles_on_the_way": 1, "H_moves_Å": [1.43], "film's_change": {"furthest_move": "O by 0.66 Å", "move_over_0.5_Å": "1 O", "bonds_broken": "1 In–O", "bonds_made": "1 In–O and 1 Ga–O"}, "saddle": {"its_unstable_mode_moves_most": "H", "hydrogen": [{"nearest_O_Å": 1.349, "next_O_Å": 2.48, "between_those_O_Å": 2.85, "nearest_O's_metals": "Ga at 1.95 Å (5 O), Ga at 1.97 Å (5 O), In at 2.17 Å (5 O)", "its_metals": "In at 1.96 Å (4 O), In at 2.30 Å (5 O)", "Bader_charge_e": 0.04}], "atoms_within_3.5_Å_of_the_moving_H_xyz": "H 0.00 0.00 0.00; O 0.86 -0.50 -0.91; In -1.87 0.48 0.34; Ga 2.14 0.76 -0.08; In -0.46 -2.19 -0.56; O -1.21 1.25 -1.77; Ga 0.51 0.63 -2.46; O 1.38 1.98 -1.33; O -2.27 -1.22 -1.10; O 0.17 -2.42 1.47; O 2.50 -0.61 1.25; O 1.79 1.94 1.38; In 0.99 -0.77 2.73; Ga 0.09 2.37 2.00; O -0.24 0.92 3.20", "imaginary_wavenumber_cm⁻¹": 1250}, "end": {"hydrogen_is": "a hydroxyl", "hydrogen": [{"nearest_O_Å": 1.0, "next_O_Å": 2.39, "between_those_O_Å": 2.82, "nearest_O's_metals": "Ga at 2.00 Å (5 O), Ga at 2.13 Å (5 O), In at 2.22 Å (5 O)", "Bader_charge_e": 0.47}], "trapped_electrons": {"of_the_highest_filled_level": "In with 4 O has 22% (and gains 0.84 e)"}}, "end_over_the_start_eV": {"r²SCAN": 0.92, "HSE06": 0.93, "DD-PBE0": 0.98, "HISS": 1.26, "HSE06, relaxed": 0.93}, "barrier_eV": {"r²SCAN": 1.29, "HSE06": 1.38, "DD-PBE0": 1.42, "HISS": 1.69, "HSE06, relaxed": 1.35}, "barrier's_range_across_methods": {"eV": 0.4, "percent_of_their_mean": 28}, "zero-point_change_eV": -0.08, "rates": {"100 °C": {"prefactor_THz": 1800.0, "log10_of_the_rate_per_second": {"r²SCAN": -2.2, "HSE06": -3.4, "DD-PBE0": -3.9, "HISS": -7.6, "HSE06, relaxed": -3.0}, "range_in_decades": 5.4, "H's_rate_over_D's": 3.1}, "250 °C": {"prefactor_THz": 690.0, "log10_of_the_rate_per_second": {"r²SCAN": 2.4, "HSE06": 1.6, "DD-PBE0": 1.1, "HISS": -1.4, "HSE06, relaxed": 1.8}, "range_in_decades": 3.8, "H's_rate_over_D's": 2.0}, "400 °C": {"prefactor_THz": 470.0, "log10_of_the_rate_per_second": {"r²SCAN": 5.0, "HSE06": 4.4, "DD-PBE0": 4.0, "HISS": 2.0, "HSE06, relaxed": 4.6}, "range_in_decades": 3.0, "H's_rate_over_D's": 1.7}}}, {"hop": "H moves among the metals", "saddles_on_the_way": 1, "H_moves_Å": [4.01], "film's_change": {"furthest_move": "O by 1.81 Å", "move_over_0.5_Å": "4 O and 1 Zn", "bonds_broken": "2 In–O and 2 Zn–O", "bonds_made": "3 In–O and 2 Zn–O"}, "saddle": {"its_unstable_mode_moves_most": "H", "hydrogen": [{"nearest_O_Å": 1.971, "its_metals": "In at 1.67 Å (4 O), In at 2.29 Å (6 O)", "Bader_charge_e": -0.32}], "atoms_within_3.5_Å_of_the_moving_H_xyz": "H 0.00 0.00 0.00; In -0.48 -0.10 -1.60; O 0.16 -0.99 1.70; In 0.76 1.06 1.88; Ga -1.64 -0.80 1.87; O -0.45 2.47 0.79; O 1.09 1.32 -2.06; O 2.32 1.29 0.46; O -2.77 0.04 0.71; In 1.24 -2.54 0.89; O -1.95 -1.96 -1.09; In -2.19 2.18 -0.38; O -2.42 0.70 -1.94; Ga 1.89 2.62 -0.91; Ga 3.37 -0.08 -0.21; O -1.11 0.69 3.11; O 2.91 -1.34 1.10; O 0.00 -1.32 -3.15", "imaginary_wavenumber_cm⁻¹": 258}, "end": {"hydrogen_is": "H on metal", "hydrogen": [{"nearest_O_Å": 2.357, "its_metals": "In at 1.95 Å (5 O), In at 1.97 Å (4 O)", "Bader_charge_e": -0.48}]}, "end_over_the_start_eV": {"r²SCAN": 1.1, "HSE06": 1.19, "DD-PBE0": 1.2, "HISS": 1.29, "HSE06, relaxed": 1.19}, "barrier_eV": {"r²SCAN": 2.37, "HSE06": 2.43, "DD-PBE0": 2.45, "HISS": 2.56, "HSE06, relaxed": 2.42}, "barrier's_range_across_methods": {"eV": 0.19, "percent_of_their_mean": 8}, "zero-point_change_eV": -0.02, "rates": {"100 °C": {"prefactor_THz": 120.0, "log10_of_the_rate_per_second": {"r²SCAN": -18.0, "HSE06": -18.7, "DD-PBE0": -18.9, "HISS": -20.5, "HSE06, relaxed": -18.6}, "range_in_decades": 2.5, "H's_rate_over_D's": 1.2}, "250 °C": {"prefactor_THz": 140.0, "log10_of_the_rate_per_second": {"r²SCAN": -8.7, "HSE06": -9.2, "DD-PBE0": -9.4, "HISS": -10.5, "HSE06, relaxed": -9.2}, "range_in_decades": 1.8, "H's_rate_over_D's": 1.2}, "400 °C": {"prefactor_THz": 160.0, "log10_of_the_rate_per_second": {"r²SCAN": -3.6, "HSE06": -4.0, "DD-PBE0": -4.1, "HISS": -5.0, "HSE06, relaxed": -3.9}, "range_in_decades": 1.4, "H's_rate_over_D's": 1.2}}}]}], "note_on_the_runs": "A run of rough relaxations has up to four, with the time of all and the steps of the longest.", "run_times": ["rough r²SCAN relaxations of a search, in our DFT code, 9 runs (174 atoms): 360 to 653 s each on 8 vCPUs (AMD EPYC).", "rough r²SCAN bands, with their saddles and descents, in our DFT code, 23 runs (174 atoms): 102 to 2,486 s each on 8 vCPUs (AMD EPYC).", "r²SCAN saddle search and single point, in our DFT code, 3 runs (174 atoms): 201 to 272 s each on 8 vCPUs (AMD EPYC).", "single points in HSE06, DD-PBE0, HISS, with the search for lower states, in our DFT code, 6 runs (174 atoms): 38 to 40 s each on one H200.", "HSE06 saddle search and single point, in our DFT code, 3 runs (174 atoms): 32 to 68 s each on one H200.", "r²SCAN relaxation and single point, in our DFT code, 3 runs (174 atoms): 159 to 197 s each on 8 vCPUs (AMD EPYC).", "HSE06 relaxation and single point, in our DFT code, 3 runs (174 atoms): 22 to 23 s each on one H200.", "the whole cell's rough r²SCAN force constants, by finite differences, in our DFT code, 4 runs (174 atoms): 183 to 235 s each on one H200."]}